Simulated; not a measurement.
{"material": "Fdd2 PtF₄(100) on F-43m AlP(110)", "family": "junctions of semiconductors and insulators", "design": {"substrate": "AlP", "film": "PtF4", "fit": 1}, "method": "One abrupt interface between two stoichiometric slabs in vacuum, at 0 K, with the film strained to the substrate. Indices are on the axes of each space group's standard setting. Each crystal was relaxed beforehand in r²SCAN+rVV10 in VASP. The learned potential PET-MAD ranked its faces and endings, and with D3 chose the arrangement, and but for magnetic metals and some other magnets set the film's thinning and inner displacements and each slab's far face, which DFT holds as they are. r²SCAN+rVV10 in our DFT code (PAW, 480 eV, dipole correction) relaxed up to 6 Å on each side of the interface, and the same atoms of each slab alone, for up to three pairs of endings. The values are those of the pair with the highest work of separation less the cost of its two cuts, which is the potential's less what the bare slabs gain in DFT. Band edges are those of the unstrained bulk crystals in HSE06, plus any spin–orbit shift from r²SCAN in VASP, lined up by the atoms' potentials in each slab's middle, and followed to the interface along any field there.", "check_against_measurements": {"summary": "The valence offsets were compared with published measurements on 103 pairs, whatever face was measured, and the conduction offsets on 40, many of them derived from measured gaps. They were 0.91 and 0.93 eV off (root mean square). Half of the valence offsets were within 0.38 eV, but 19 missed by over 1 eV, and the worst by 3.9 eV. Sorted afterwards, those with a face that is said to be made neutral by a partly filled plane, or with a warning of a field, did no better than predicting no change, and those with a gap of over 6 eV were about 1.2 eV off. The work and the dipole are unchecked. About a fifth of the library was added after this comparison: most of its magnets, ordered alloys and semimetals, every crystal of over 24 atoms, and those with Pr, Nd or a noble gas.", "properties": {"valence offset": {"bar": "missed, with a mean error in a change of 0.92 eV, against a bar of 0.35 and 1.76 for predicting no change", "least_change_taken_as_resolved": "0.95 eV"}, "conduction offset": {"bar": "missed, with a mean error in a change of 0.70 eV, against a bar of 0.35 and 1.42 for predicting no change", "least_change_taken_as_resolved": "0.95 eV"}}}, "known_limit": "Our DFT code often warns that a k-mesh, which is shifted off Γ, lacks the crystal's symmetry. For 107 bulk crystals with that warning, the HSE06 gaps were within 0.1 eV of VASP's. Its effect on the slabs is untested.", "warnings": ["Nothing tests how far the two crystals would react in time, or whether this interface could be grown. Other faces, endings or oxygen contents can give very different values."], "caution": "Some of these results are doubtful; see the notes after them.", "substrate": {"formula": "AlP", "space_group": "F-43m", "lattice_lengths_A": [5.464, 5.464, 5.464], "face": "(110)", "cells_in_the_ending": 1, "outer_planes_before_relaxing": "AlP, AlP at 1.9 Å", "on_the_relaxed_bare_face": "each element's outermost atom lies at a depth of 0.0 Å for P and 0.6 Å for Al", "hse06_gap_eV": 2.27, "r2scan_rvv10_gap_without_spin_orbit_coupling_eV": 1.86, "spin_orbit_coupling_included": false, "bare_ionisation_energy_eV": 6.29, "bare_electron_affinity_eV": 4.03}, "film": {"formula": "PtF4", "space_group": "Fdd2", "lattice_lengths_A": [9.236, 9.595, 5.534], "face": "(100)", "cells_in_the_ending": 1, "outer_planes_before_relaxing": "F₂, Pt at 1.2 Å, F₄ at 2.3 Å (the cut goes through a plane of F₄, and leaves it partly filled, with F₂)", "on_the_relaxed_bare_face": "each element's outermost atom lies at a depth of 0.0 Å for F and 1.3 Å for Pt", "note": "The lattice lengths are the unstrained crystal's, and the bare levels the strained film's.", "hse06_gap_eV": 3.3, "r2scan_rvv10_gap_without_spin_orbit_coupling_eV": 1.82, "spin_orbit_coupling_included": true, "bare_ionisation_energy_eV": 11.74, "bare_electron_affinity_eV": 8.44}, "fit": "4 cells of PtF₄(100) on 5 of AlP(110), with [001] along [001], in 105.5 Å² and 260 atoms; the film is strained by +0.7% and −1.3% in the plane and +0.7% along its normal", "values": {"valence_offset_eV": -1.13, "conduction_offset_eV": -0.09, "work_of_separation_J_per_m2": 3.21, "shortest_distance_across_A": 1.62, "interface_dipole_eV": 4.32, "alignment": "between types I and II, as the two conduction edges are nearly level"}, "standard_errors": {}, "definitions": {"valence_offset_eV": "The film's valence edge less the substrate's.", "conduction_offset_eV": "The film's conduction edge less the substrate's.", "work_of_separation_J_per_m2": "The energy to part the interface into two relaxed slabs, with the film still strained.", "shortest_distance_across_A": "The shortest distance between an atom of the substrate and one of the film.", "interface_dipole_eV": "How far joining raises the film's levels against the substrate's, from where a common vacuum level puts them."}, "search": ["the learned potential PET-MAD, with D3's dispersion, relaxed 32 placings, and has a work of separation of 3.02 J/m² for this one", "AlP ends, before relaxing and in one cell of its face, in AlP, AlP at 1.9 Å", "PtF₄ ends, before relaxing and in one cell of its face, in F₂, Pt at 1.2 Å, F₄ at 2.3 Å (the cut goes through a plane of F₄, and leaves it partly filled, with F₂)"], "other_endings": [], "bonding": "shortest distance across 1.62 Å (F–P, the film's atom first); contacts within 1.17 times their covalent radii and 0.7 Å of both atoms' shortest: F–P 2.8 per nm² at 1.62–1.80 Å, F–Al 10.4 per nm² at 1.66–1.92 Å, Pt–P 2.8 per nm² at 2.20–2.31 Å", "structure": {"cell_A": [[0.0, 5.464, 0.0], [-19.317, 0.0, 0.0], [0.0, 0.0, 50.4]], "symbols": "Al P Al P Al P Al P Al P Al P Al P Al P Al P Al P Al P Al P Al P Al P Al P Al P Al P Al P Al P Al P Al P Al P Al P Al P Al P Al P Al P Al P Al P Al P Al P Al P Al P Al P Al P Al P Al P Al P Al P Al P Al P Al P Al P Al P Al P Al P Al P Al P Al P Al P F F Pt F F F F Pt F F F F Pt F F F F Pt F F F F Pt F F F F Pt F F F F Pt F F F F Pt F F F F Pt F F F F Pt F F F F Pt F F F F Pt F F F F Pt F F F F Pt F F F F Pt F F F F Pt F F F F Pt F F F F Pt F F F F Pt F F F F Pt F F F F Pt F F F F Pt F F F F Pt F F F F Pt F F F F Pt F F F F Pt F F F F Pt F F F F Pt F F F F Pt F F F F Pt F F F F Pt F F F F Pt F F", "substrate_atoms": 100, "positions_from_the_learned_potential_A": [[-13.53, 2.33, 7.22], [-15.46, 1.22, 6.61], [-15.45, 0.0, 8.63], [-13.52, 4.1, 8.73], [-13.52, 2.72, 10.67], [-15.45, 1.34, 10.63], [-15.45, 0.0, 12.57], [-13.52, 4.1, 12.57], [-13.52, 2.73, 14.5], [-15.45, 1.37, 14.5], [-15.45, 0.0, 16.44], [-13.52, 4.1, 16.44], [-13.52, 2.73, 18.37], [-15.45, 1.37, 18.37], [-15.38, 0.02, 20.3], [-13.45, 4.07, 20.27], [-13.32, 2.63, 22.14], [-15.36, 1.43, 22.17], [-15.71, 0.16, 24.13], [-13.62, 4.19, 24.0], [-9.66, 2.33, 7.22], [-11.6, 1.22, 6.61], [-11.59, 0.0, 8.63], [-9.66, 4.1, 8.73], [-9.66, 2.72, 10.67], [-11.59, 1.34, 10.63], [-11.59, 0.0, 12.57], [-9.66, 4.1, 12.57], [-9.66, 2.73, 14.5], [-11.59, 1.37, 14.5], [-11.59, 0.0, 16.44], [-9.66, 4.1, 16.44], [-9.66, 2.73, 18.37], [-11.59, 1.37, 18.37], [-11.51, 5.41, 20.34], [-9.56, 3.93, 20.49], [-9.67, 2.34, 22.44], [-11.57, 1.03, 22.38], [-12.0, 5.02, 25.6], [-9.38, 2.8, 24.88], [-5.8, 2.33, 7.22], [-7.73, 1.22, 6.61], [-7.73, 0.0, 8.63], [-5.8, 4.1, 8.73], [-5.79, 2.72, 10.67], [-7.73, 1.34, 10.63], [-7.73, 0.0, 12.57], [-5.8, 4.1, 12.57], [-5.8, 2.73, 14.5], [-7.73, 1.37, 14.5], [-7.73, 0.0, 16.44], [-5.8, 4.1, 16.44], [-5.8, 2.73, 18.37], [-7.73, 1.37, 18.37], [-7.7, 5.4, 20.29], [-5.79, 4.07, 20.26], [-5.78, 2.87, 22.35], [-7.45, 1.2, 22.34], [-8.45, 5.03, 25.44], [-6.83, 4.89, 23.63], [-1.94, 2.33, 7.22], [-3.87, 1.22, 6.61], [-3.86, 0.0, 8.63], [-1.93, 4.1, 8.73], [-1.93, 2.72, 10.67], [-3.86, 1.34, 10.63], [-3.86, 0.0, 12.57], [-1.93, 4.1, 12.57], [-1.93, 2.73, 14.5], [-3.86, 1.37, 14.5], [-3.86, 0.0, 16.44], [-1.93, 4.1, 16.44], [-1.93, 2.73, 18.37], [-3.86, 1.37, 18.37], [-3.85, 5.45, 20.25], [-1.88, 4.15, 20.26], [-1.94, 2.88, 22.24], [-3.84, 1.53, 21.99], [-4.2, 0.98, 24.28], [-2.13, 4.59, 23.94], [-17.39, 2.33, 7.22], [-0.0, 1.22, 6.61], [-0.0, 0.0, 8.63], [-17.39, 4.1, 8.73], [-17.38, 2.72, 10.67], [-19.32, 1.34, 10.63], [0.0, 0.0, 12.57], [-17.39, 4.1, 12.57], [-17.39, 2.73, 14.5], [0.0, 1.37, 14.5], [0.0, 0.0, 16.44], [-17.39, 4.1, 16.44], [-17.39, 2.73, 18.37], [0.0, 1.37, 18.37], [-19.28, 0.06, 20.29], [-17.33, 4.16, 20.26], [-17.28, 2.77, 22.16], [-19.29, 1.5, 22.11], [-19.29, 0.07, 23.97], [-17.48, 4.05, 24.08], [-8.16, 2.95, 43.79], [-5.78, 4.45, 43.56], [-9.27, 2.31, 42.4], [-8.3, 0.62, 42.29], [-7.87, 3.07, 41.16], [-5.68, 4.35, 40.96], [-5.51, 1.47, 41.91], [-6.17, 2.49, 40.33], [-6.85, 0.89, 39.55], [-6.85, 3.63, 38.88], [-4.46, 2.23, 39.32], [-4.48, 5.02, 38.99], [-8.57, 3.64, 37.91], [-7.76, 2.41, 36.74], [-7.75, 5.11, 36.76], [-5.34, 1.02, 36.75], [-5.33, 3.78, 36.77], [-6.16, 5.01, 35.6], [-6.88, 3.76, 34.41], [-6.99, 0.98, 34.43], [-4.57, 5.08, 34.44], [-4.47, 2.39, 34.46], [-8.57, 0.91, 33.27], [-7.76, 5.14, 32.09], [-7.75, 2.38, 32.11], [-5.34, 3.75, 32.11], [-5.33, 1.04, 32.12], [-6.16, 2.28, 30.95], [-6.99, 1.05, 29.8], [-6.93, 3.71, 29.7], [-4.69, 2.19, 29.64], [-4.74, 4.86, 29.56], [-8.55, 3.7, 28.62], [-7.83, 2.48, 27.36], [-8.14, 5.15, 27.07], [-5.23, 0.64, 27.15], [-5.08, 3.48, 26.99], [-5.54, 4.67, 25.44], [-5.33, 2.47, 24.25], [-2.81, 1.76, 24.98], [-17.82, 2.95, 43.79], [-15.43, 4.45, 43.56], [-18.93, 2.31, 42.4], [-17.96, 0.62, 42.29], [-17.53, 3.07, 41.16], [-15.34, 4.35, 40.96], [-15.17, 1.47, 41.91], [-15.82, 2.49, 40.33], [-16.51, 0.89, 39.55], [-16.51, 3.63, 38.88], [-14.12, 2.23, 39.32], [-14.14, 5.02, 38.99], [-18.23, 3.64, 37.91], [-17.42, 2.41, 36.74], [-17.41, 5.11, 36.76], [-15.0, 1.02, 36.75], [-14.99, 3.78, 36.77], [-15.81, 5.01, 35.6], [-16.54, 3.76, 34.41], [-16.65, 0.98, 34.43], [-14.23, 5.08, 34.44], [-14.13, 2.39, 34.46], [-18.23, 0.91, 33.27], [-17.42, 5.14, 32.09], [-17.41, 2.38, 32.11], [-15.0, 3.75, 32.11], [-14.99, 1.04, 32.12], [-15.81, 2.28, 30.95], [-16.58, 1.01, 29.84], [-16.54, 3.79, 29.78], [-14.19, 2.33, 29.81], [-14.17, 5.08, 29.63], [-18.18, 3.73, 28.64], [-17.39, 2.39, 27.55], [-17.32, 4.89, 27.07], [-14.83, 1.1, 27.38], [-14.79, 3.87, 27.35], [-16.05, 3.91, 25.93], [-16.25, 1.39, 25.12], [-14.42, 3.02, 24.95], [-12.99, 0.21, 43.79], [-10.6, 1.72, 43.56], [-14.1, 5.05, 42.4], [-13.13, 3.35, 42.29], [-12.7, 0.34, 41.16], [-10.51, 1.62, 40.96], [-10.34, 4.2, 41.91], [-11.0, 5.22, 40.33], [-11.68, 3.62, 39.55], [-11.68, 0.9, 38.88], [-9.29, 4.96, 39.32], [-9.31, 2.29, 38.99], [-13.4, 0.91, 37.91], [-12.59, 5.14, 36.74], [-12.58, 2.38, 36.76], [-10.17, 3.75, 36.75], [-10.16, 1.04, 36.77], [-10.98, 2.28, 35.6], [-11.71, 1.03, 34.41], [-11.82, 3.71, 34.43], [-9.4, 2.35, 34.44], [-9.3, 5.12, 34.46], [-13.4, 3.64, 33.27], [-12.59, 2.41, 32.09], [-12.58, 5.11, 32.11], [-10.17, 1.02, 32.11], [-10.16, 3.78, 32.12], [-10.98, 5.01, 30.95], [-11.76, 3.81, 29.74], [-11.79, 1.0, 29.8], [-9.36, 5.1, 29.81], [-9.25, 2.39, 29.76], [-13.37, 1.02, 28.61], [-12.4, 5.21, 27.29], [-12.62, 2.59, 27.66], [-10.22, 3.9, 27.57], [-10.29, 5.32, 25.44], [-11.09, 2.59, 26.29], [-12.3, 1.35, 25.19], [-8.36, 1.42, 25.1], [-3.33, 0.21, 43.79], [-0.95, 1.72, 43.56], [-4.44, 5.05, 42.4], [-3.47, 3.35, 42.29], [-3.04, 0.34, 41.16], [-0.85, 1.62, 40.96], [-0.68, 4.2, 41.91], [-1.34, 5.22, 40.33], [-2.02, 3.62, 39.55], [-2.02, 0.9, 38.88], [-18.94, 4.96, 39.32], [-18.97, 2.29, 38.99], [-3.75, 0.91, 37.91], [-2.93, 5.14, 36.74], [-2.92, 2.38, 36.76], [-0.51, 3.75, 36.75], [-0.5, 1.04, 36.77], [-1.33, 2.28, 35.6], [-2.05, 1.03, 34.41], [-2.16, 3.71, 34.43], [-19.06, 2.35, 34.44], [-18.96, 5.12, 34.46], [-3.75, 3.64, 33.27], [-2.93, 2.41, 32.09], [-2.92, 5.11, 32.11], [-0.51, 1.02, 32.11], [-0.5, 3.78, 32.12], [-1.33, 5.01, 30.95], [-2.16, 3.78, 29.79], [-2.29, 0.92, 29.77], [-18.98, 5.09, 29.92], [-18.92, 2.54, 29.93], [-3.85, 0.72, 28.55], [-2.95, 4.89, 27.51], [-2.88, 2.16, 27.6], [-0.37, 3.73, 27.47], [-0.31, 0.99, 27.86], [-1.4, 1.5, 26.49], [-1.91, 3.95, 25.41], [-19.1, 1.12, 25.35]], "relaxed_positions_A": [[-13.53, 2.33, 7.22], [-15.46, 1.22, 6.61], [-15.45, 0.0, 8.63], [-13.52, 4.1, 8.73], [-13.52, 2.72, 10.67], [-15.45, 1.34, 10.63], [-15.45, 0.0, 12.57], [-13.52, 4.1, 12.57], [-13.52, 2.73, 14.5], [-15.45, 1.37, 14.5], [-15.45, 0.0, 16.44], [-13.52, 4.1, 16.44], [-13.52, 2.73, 18.37], [-15.45, 1.37, 18.37], [-15.44, 0.03, 20.32], [-13.5, 4.11, 20.29], [-13.4, 2.74, 22.21], [-15.42, 1.47, 22.21], [-15.7, 0.3, 24.25], [-13.61, 4.35, 24.13], [-9.66, 2.33, 7.22], [-11.6, 1.22, 6.61], [-11.59, 0.0, 8.63], [-9.66, 4.1, 8.73], [-9.66, 2.72, 10.67], [-11.59, 1.34, 10.63], [-11.59, 0.0, 12.57], [-9.66, 4.1, 12.57], [-9.66, 2.73, 14.5], [-11.59, 1.37, 14.5], [-11.59, 0.0, 16.44], [-9.66, 4.1, 16.44], [-9.66, 2.73, 18.37], [-11.59, 1.37, 18.37], [-11.57, 5.47, 20.35], [-9.68, 3.97, 20.44], [-9.74, 2.45, 22.39], [-11.68, 1.14, 22.41], [-11.98, 5.32, 25.6], [-9.39, 3.17, 24.82], [-5.8, 2.33, 7.22], [-7.73, 1.22, 6.61], [-7.73, 0.0, 8.63], [-5.8, 4.1, 8.73], [-5.79, 2.72, 10.67], [-7.73, 1.34, 10.63], [-7.73, 0.0, 12.57], [-5.8, 4.1, 12.57], [-5.8, 2.73, 14.5], [-7.73, 1.37, 14.5], [-7.73, 0.0, 16.44], [-5.8, 4.1, 16.44], [-5.8, 2.73, 18.37], [-7.73, 1.37, 18.37], [-7.76, 5.36, 20.2], [-5.8, 4.07, 20.31], [-5.89, 2.75, 22.34], [-7.68, 1.19, 22.16], [-8.29, 5.41, 25.59], [-7.15, 4.86, 23.36], [-1.94, 2.33, 7.22], [-3.87, 1.22, 6.61], [-3.86, 0.0, 8.63], [-1.93, 4.1, 8.73], [-1.93, 2.72, 10.67], [-3.86, 1.34, 10.63], [-3.86, 0.0, 12.57], [-1.93, 4.1, 12.57], [-1.93, 2.73, 14.5], [-3.86, 1.37, 14.5], [-3.86, 0.0, 16.44], [-1.93, 4.1, 16.44], [-1.93, 2.73, 18.37], [-3.86, 1.37, 18.37], [-3.87, 5.44, 20.25], [-1.92, 4.13, 20.29], [-2.02, 2.85, 22.27], [-3.9, 1.46, 22.04], [-4.39, 0.85, 24.26], [-2.28, 4.54, 24.01], [-17.39, 2.33, 7.22], [-0.0, 1.22, 6.61], [-0.0, 0.0, 8.63], [-17.39, 4.1, 8.73], [-17.38, 2.72, 10.67], [-19.32, 1.34, 10.63], [0.0, 0.0, 12.57], [-17.39, 4.1, 12.57], [-17.39, 2.73, 14.5], [0.0, 1.37, 14.5], [0.0, 0.0, 16.44], [-17.39, 4.1, 16.44], [-17.39, 2.73, 18.37], [0.0, 1.37, 18.37], [-19.33, 0.05, 20.32], [-17.39, 4.15, 20.3], [-17.36, 2.8, 22.26], [-19.35, 1.51, 22.19], [-19.4, 0.06, 24.03], [-17.51, 4.12, 24.2], [-8.21, 3.13, 43.86], [-5.82, 4.64, 43.64], [-9.32, 2.5, 42.48], [-8.35, 0.81, 42.37], [-7.92, 3.26, 41.23], [-5.73, 4.54, 41.04], [-5.55, 1.65, 41.98], [-6.21, 2.68, 40.41], [-6.9, 1.07, 39.62], [-6.9, 3.82, 38.95], [-4.5, 2.41, 39.4], [-4.53, 5.2, 39.07], [-8.62, 3.83, 37.99], [-7.81, 2.59, 36.82], [-7.8, 5.3, 36.84], [-5.39, 1.2, 36.83], [-5.38, 3.96, 36.84], [-6.2, 5.2, 35.68], [-6.93, 3.95, 34.48], [-7.04, 1.16, 34.51], [-4.62, 5.26, 34.51], [-4.52, 2.58, 34.54], [-8.62, 1.1, 33.34], [-7.81, 5.33, 32.17], [-7.8, 2.56, 32.19], [-5.39, 3.93, 32.18], [-5.38, 1.23, 32.19], [-6.2, 2.46, 31.03], [-7.0, 1.2, 29.89], [-6.97, 3.92, 29.8], [-4.65, 2.49, 29.86], [-4.71, 5.14, 29.9], [-8.61, 3.97, 28.71], [-7.9, 2.75, 27.46], [-8.13, 5.45, 27.32], [-5.38, 0.96, 27.58], [-5.03, 3.77, 26.58], [-5.94, 4.7, 25.18], [-5.58, 2.27, 24.1], [-3.24, 1.73, 25.18], [-17.87, 3.13, 43.86], [-15.48, 4.64, 43.64], [-18.98, 2.5, 42.48], [-18.0, 0.81, 42.37], [-17.57, 3.26, 41.23], [-15.39, 4.54, 41.04], [-15.21, 1.65, 41.98], [-15.87, 2.68, 40.41], [-16.56, 1.07, 39.62], [-16.56, 3.82, 38.95], [-14.16, 2.41, 39.4], [-14.19, 5.2, 39.07], [-18.28, 3.83, 37.99], [-17.46, 2.59, 36.82], [-17.46, 5.3, 36.84], [-15.05, 1.2, 36.83], [-15.04, 3.96, 36.84], [-15.86, 5.2, 35.68], [-16.59, 3.95, 34.48], [-16.7, 1.16, 34.51], [-14.28, 5.26, 34.51], [-14.18, 2.58, 34.54], [-18.28, 1.1, 33.34], [-17.46, 5.33, 32.17], [-17.46, 2.56, 32.19], [-15.05, 3.93, 32.18], [-15.04, 1.23, 32.19], [-15.86, 2.46, 31.03], [-16.62, 1.18, 29.89], [-16.64, 3.91, 29.87], [-14.23, 2.52, 29.87], [-14.14, 5.29, 29.72], [-18.27, 3.88, 28.67], [-17.44, 2.56, 27.6], [-17.42, 5.07, 27.21], [-14.86, 1.28, 27.41], [-14.95, 4.03, 27.56], [-16.14, 4.07, 26.05], [-16.34, 1.53, 25.18], [-14.42, 3.17, 25.12], [-13.04, 0.4, 43.86], [-10.65, 1.91, 43.64], [-14.15, 5.23, 42.48], [-13.18, 3.54, 42.37], [-12.75, 0.53, 41.23], [-10.56, 1.8, 41.04], [-10.38, 4.38, 41.98], [-11.04, 5.41, 40.41], [-11.73, 3.81, 39.62], [-11.73, 1.09, 38.95], [-9.33, 5.14, 39.4], [-9.36, 2.47, 39.07], [-13.45, 1.1, 37.99], [-12.64, 5.33, 36.82], [-12.63, 2.56, 36.84], [-10.22, 3.93, 36.83], [-10.21, 1.23, 36.84], [-11.03, 2.46, 35.68], [-11.76, 1.21, 34.48], [-11.87, 3.9, 34.51], [-9.45, 2.53, 34.51], [-9.35, 5.31, 34.54], [-13.45, 3.83, 33.34], [-12.64, 2.59, 32.17], [-12.63, 5.3, 32.19], [-10.22, 1.2, 32.18], [-10.21, 3.96, 32.19], [-11.03, 5.2, 31.03], [-11.77, 3.93, 29.85], [-11.8, 1.17, 29.83], [-9.41, 5.35, 29.91], [-9.29, 2.63, 29.83], [-13.43, 1.21, 28.64], [-12.45, 5.48, 27.29], [-12.65, 2.73, 27.62], [-10.26, 4.11, 27.63], [-10.19, 5.69, 25.51], [-11.1, 2.91, 26.23], [-12.28, 1.56, 25.22], [-8.3, 1.79, 25.17], [-3.38, 0.4, 43.86], [-0.99, 1.91, 43.64], [-4.49, 5.23, 42.48], [-3.52, 3.54, 42.37], [-3.09, 0.53, 41.23], [-0.9, 1.8, 41.04], [-0.73, 4.38, 41.98], [-1.38, 5.41, 40.41], [-2.07, 3.81, 39.62], [-2.07, 1.09, 38.95], [-18.99, 5.14, 39.4], [-19.01, 2.47, 39.07], [-3.79, 1.1, 37.99], [-2.98, 5.33, 36.82], [-2.97, 2.56, 36.84], [-0.56, 3.93, 36.83], [-0.55, 1.23, 36.84], [-1.37, 2.46, 35.68], [-2.1, 1.21, 34.48], [-2.21, 3.9, 34.51], [-19.11, 2.53, 34.51], [-19.01, 5.31, 34.54], [-3.79, 3.83, 33.34], [-2.98, 2.59, 32.17], [-2.97, 5.3, 32.19], [-0.56, 1.2, 32.18], [-0.55, 3.96, 32.19], [-1.37, 5.2, 31.03], [-2.18, 3.93, 29.91], [-2.28, 1.14, 29.94], [-19.09, 5.31, 29.87], [-19.01, 2.73, 29.95], [-3.91, 0.97, 28.78], [-3.05, 5.18, 27.66], [-3.01, 2.35, 27.69], [-0.44, 3.93, 27.49], [-0.39, 1.3, 27.92], [-1.61, 1.6, 26.55], [-2.15, 3.91, 25.49], [-19.33, 1.07, 25.42]], "largest_force_eV_per_A": 0.137}, "notes_on_the_results": {"warnings": ["The slab of PtF₄ carries a field, by which its levels are put 0.30 eV higher at the interface than in its middle. The values are less sure for that.", "Alone, the slab of PtF₄ has states deep in its gap, as a face that isn't fully reconstructed does. Its bare levels, the dipole and the work may therefore be far from a real surface's, and so may the line-up where the crystals hardly bond.", "The joined cell has next to no gap in r²SCAN, so the offsets depend on how the states there are filled.", "The joined cell has rearranged, moving an atom of P in AlP by 1.8 Å and an atom of F in PtF₄ by 3.8 Å, and another search could end elsewhere.", "The crystals have begun to react or mix, and the values include that. These atoms have lost at least half of their shortest bonds to their own crystal, and are bonded to the other: 1 Al of AlP (from P to F), 4 F of PtF₄ (from Pt to Al), 1 Pt of PtF₄ (from F to P) and 2 F of PtF₄ (from Pt to P).", "Alone, the slab of PtF₄ has rearranged, moving an atom of F by 2.1 Å. Its bare levels are that slab's, and the work is measured against it."]}, "run_times": ["structure search with the learned potential PET-MAD and D3 (260 atoms): 903 s on 16 vCPUs (Intel Xeon).", "r²SCAN+rVV10 potentials and edges of a bulk crystal in our DFT code, 2 runs (2 to 10 atoms): 12 s each on 16 vCPUs (AMD EPYC).", "HSE06 band edges of a bulk crystal in our DFT code, 2 runs (2 to 10 atoms): 4 to 19 s each on 16 vCPUs (AMD EPYC).", "r²SCAN+rVV10 relaxation of a slab in our DFT code, 4 runs (100 to 260 atoms): 56 to 3,829 s each on 16 vCPUs (AMD EPYC).", "r²SCAN+rVV10 single point of a slab in our DFT code, 3 runs (100 to 260 atoms): 41 to 506 s each on 16 vCPUs (AMD EPYC)."]}